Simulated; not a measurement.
{"series": "Wet etching by H₂PO₄⁻, with 3 further water molecules: Si–OSi(OH)₃, with OH or CH₃ on the centre", "what_changes": "the number of CH₃ groups on the centre", "about": "These values are gathered from the members' own records, and the series may have further members that aren't given here. A pair of members is compared in the methods that have both. The methods disagree on it if two put it in opposite orders, each by more than any stated margin, and it's otherwise too close to tell if one is within that margin. Signs are counted likewise. A percentage is null where the mean size is within the margin. Agreement between methods doesn't show that they're right.", "quantities": [{"quantity": "the free-energy barrier at 25 °C, in kJ/mol, as the largest rise from the separate reactants, their complex or an intermediate", "methods_and_checks": ["Each cluster is a free molecule, whose name gives the bond that breaks after a dash, or as atoms 1 and 2 of its SMILES, and one step's rate isn't a film's etch rate. The functionals' values are def2-TZVPD single points by PySCF 2.15.1, in SMD water unless another continuum is named, on B3LYP-D4's structures, which a learned potential proposed, and with B3LYP-D4's vibrations. Any CCSD(T) is Psi4 1.11's DLPNO, with MP2's correction to the basis limit and ωB97M-V's solvation. The separate reactants are the cluster alone, and the etchant with its waters, each at 1 mol/L but for water, which is pure. Every method's barrier is along the path whose top is the lowest found by ωB97M-V, though it may start from a minimum beside that path, and every method's highest free energy is on that same path, which needn't be the lowest by the other methods. These calculations missed their check against measurements. ωB97M-V's barriers are 13 kJ/mol (17%) off on average for molecules in water, and order 49 of 53 clearly different pairs rightly, but its differences are about as far off as the measured ones are large. Against films' etch rates it's 27 kJ/mol (30%) off for Si, Ge and their compounds, and 44 (54%) too low for metals' oxides. It orders only 24 of 35 clear pairs of films rightly, and wrongly makes nitride faster than silica in dilute HF, and Ge slower than Si in H₂O₂."], "members": [{"member": "Si(OH)₃–OSi(OH)₃", "note": "Associative.", "ωB97M-V": 65.9, "PBE0-D3(BJ)": 68.6, "r²SCAN-D4": 64.6, "LC-ωPBE-D3(BJ)": 64.7, "ωB97M-V in C-PCM": 67.9}, {"member": "Si(CH₃)(OH)₂–OSi(OH)₃", "note": "Associative.", "ωB97M-V": 81.9, "PBE0-D3(BJ)": 86.5, "r²SCAN-D4": 83.8, "LC-ωPBE-D3(BJ)": 79.1, "ωB97M-V in C-PCM": 90.6}, {"member": "Si(CH₃)₂(OH)–OSi(OH)₃", "note": "Associative. Its record lists a doubt.", "ωB97M-V": 103.0, "PBE0-D3(BJ)": 106.3, "r²SCAN-D4": 103.0, "LC-ωPBE-D3(BJ)": 101.2, "ωB97M-V in C-PCM": 116.6}, {"member": "Si(CH₃)₃–OSi(OH)₃", "note": "Direct.", "ωB97M-V": 113.7, "PBE0-D3(BJ)": 120.1, "r²SCAN-D4": 118.5, "LC-ωPBE-D3(BJ)": 117.4, "ωB97M-V in C-PCM": 118.2}], "agreement": {"margin": 4.0, "all methods": {"on_each_member's_sign": {"agree": 4, "disagree": 0}, "on_each_pair's_order": {"agree": 5, "disagree": 0, "too_close_to_tell": 1}}, "PBE0-D3(BJ) against ωB97M-V": {"on_each_member's_sign": {"agree": 4, "disagree": 0}, "on_each_pair's_order": {"agree": 6, "disagree": 0}, "mean_difference": 4.25, "mean_absolute_difference_as_percent_of_the_mean_size": 4.7, "mean_absolute_difference_in_changes_between_members_as_percent_of_their_mean_size": 7.5}, "r²SCAN-D4 against ωB97M-V": {"on_each_member's_sign": {"agree": 4, "disagree": 0}, "on_each_pair's_order": {"agree": 6, "disagree": 0}, "mean_difference": 1.35, "mean_absolute_difference_as_percent_of_the_mean_size": 2.2, "mean_absolute_difference_in_changes_between_members_as_percent_of_their_mean_size": 12.3}, "LC-ωPBE-D3(BJ) against ωB97M-V": {"on_each_member's_sign": {"agree": 4, "disagree": 0}, "on_each_pair's_order": {"agree": 6, "disagree": 0}, "mean_difference": -0.525, "mean_absolute_difference_as_percent_of_the_mean_size": 2.6, "mean_absolute_difference_in_changes_between_members_as_percent_of_their_mean_size": 12.2}, "ωB97M-V in C-PCM against ωB97M-V": {"on_each_member's_sign": {"agree": 4, "disagree": 0}, "on_each_pair's_order": {"agree": 5, "disagree": 0, "too_close_to_tell": 1}, "mean_difference": 7.2, "mean_absolute_difference_as_percent_of_the_mean_size": 7.9, "mean_absolute_difference_in_changes_between_members_as_percent_of_their_mean_size": 23.7}}}, {"quantity": "the path's highest free energy above the separate reactants at 25 °C, in kJ/mol", "methods_and_checks": ["Each cluster is a free molecule, whose name gives the bond that breaks after a dash, or as atoms 1 and 2 of its SMILES, and one step's rate isn't a film's etch rate. The functionals' values are def2-TZVPD single points by PySCF 2.15.1, in SMD water unless another continuum is named, on B3LYP-D4's structures, which a learned potential proposed, and with B3LYP-D4's vibrations. Any CCSD(T) is Psi4 1.11's DLPNO, with MP2's correction to the basis limit and ωB97M-V's solvation. The separate reactants are the cluster alone, and the etchant with its waters, each at 1 mol/L but for water, which is pure. Every method's barrier is along the path whose top is the lowest found by ωB97M-V, though it may start from a minimum beside that path, and every method's highest free energy is on that same path, which needn't be the lowest by the other methods. These calculations missed their check against measurements. ωB97M-V's barriers are 13 kJ/mol (17%) off on average for molecules in water, and order 49 of 53 clearly different pairs rightly, but its differences are about as far off as the measured ones are large. Against films' etch rates it's 27 kJ/mol (30%) off for Si, Ge and their compounds, and 44 (54%) too low for metals' oxides. It orders only 24 of 35 clear pairs of films rightly, and wrongly makes nitride faster than silica in dilute HF, and Ge slower than Si in H₂O₂."], "members": [{"member": "Si(OH)₃–OSi(OH)₃", "ωB97M-V": 55.5, "PBE0-D3(BJ)": 49.3, "r²SCAN-D4": 44.0, "LC-ωPBE-D3(BJ)": 53.1, "ωB97M-V in C-PCM": 46.5}, {"member": "Si(CH₃)(OH)₂–OSi(OH)₃", "ωB97M-V": 70.1, "PBE0-D3(BJ)": 65.8, "r²SCAN-D4": 59.8, "LC-ωPBE-D3(BJ)": 67.2, "ωB97M-V in C-PCM": 68.6}, {"member": "Si(CH₃)₂(OH)–OSi(OH)₃", "ωB97M-V": 93.2, "PBE0-D3(BJ)": 88.4, "r²SCAN-D4": 82.9, "LC-ωPBE-D3(BJ)": 89.4, "ωB97M-V in C-PCM": 97.4}, {"member": "Si(CH₃)₃–OSi(OH)₃", "ωB97M-V": 113.7, "PBE0-D3(BJ)": 119.0, "r²SCAN-D4": 115.3, "LC-ωPBE-D3(BJ)": 117.4, "ωB97M-V in C-PCM": 118.2}], "agreement": {"margin": 4.0, "all methods": {"on_each_member's_sign": {"agree": 4, "disagree": 0}, "on_each_pair's_order": {"agree": 6, "disagree": 0}}, "PBE0-D3(BJ) against ωB97M-V": {"on_each_member's_sign": {"agree": 4, "disagree": 0}, "on_each_pair's_order": {"agree": 6, "disagree": 0}, "mean_difference": -2.5, "mean_absolute_difference_as_percent_of_the_mean_size": 6.2, "mean_absolute_difference_in_changes_between_members_as_percent_of_their_mean_size": 17.7}, "r²SCAN-D4 against ωB97M-V": {"on_each_member's_sign": {"agree": 4, "disagree": 0}, "on_each_pair's_order": {"agree": 6, "disagree": 0}, "mean_difference": -7.62, "mean_absolute_difference_as_percent_of_the_mean_size": 10.1, "mean_absolute_difference_in_changes_between_members_as_percent_of_their_mean_size": 19.9}, "LC-ωPBE-D3(BJ) against ωB97M-V": {"on_each_member's_sign": {"agree": 4, "disagree": 0}, "on_each_pair's_order": {"agree": 6, "disagree": 0}, "mean_difference": -1.35, "mean_absolute_difference_as_percent_of_the_mean_size": 3.8, "mean_absolute_difference_in_changes_between_members_as_percent_of_their_mean_size": 11.6}, "ωB97M-V in C-PCM against ωB97M-V": {"on_each_member's_sign": {"agree": 4, "disagree": 0}, "on_each_pair's_order": {"agree": 6, "disagree": 0}, "mean_difference": -0.45, "mean_absolute_difference_as_percent_of_the_mean_size": 5.8, "mean_absolute_difference_in_changes_between_members_as_percent_of_their_mean_size": 23.4}}}]}